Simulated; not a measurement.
{"title": "Electromigration barriers: the Al vacancy in Mo3Al", "crystal": {"formula": "Mo3Al", "structure": "A15", "space group": "Pm-3n (223)", "r²SCAN conventional cell's edges in Å, and its angles": [4.946, 4.946, 4.946, 90.0, 90.0, 90.0]}, "method": "Plane-wave PAW DFT in our DFT code, in a periodic cell of 128 sites, at the perfect crystal's lattice at 0 K, with no spin–orbit coupling or zero-point energy. The learned potential PET-MAD proposed the starting structures, and gives none of the values. Structures and vibrations are r²SCAN's, without spin, with 0.25 eV of Gaussian smearing and k-points about 0.22 Å⁻¹ apart. Energies are single points on an interpolated mesh that is three times as fine, extrapolated from 0.15 eV of smearing to none, each with a search for lower electronic and magnetic states at 0.32 Å⁻¹. PBEsol and RPBE take those structures, scaled to their own volumes of the crystal. The smooth cutoff's middle is 450 eV in r²SCAN and 360 eV in the others. Each energy is corrected to zero pressure, by r²SCAN's stress and bulk modulus.", "lab_check": "This method missed its lab check. The main method differed from the measured values of 12 energies of vacancies' formation and migration by 12% on average; 5 elements' activation energies of self-diffusion by 3% on average; 5 elements' diffusion coefficients at high temperatures by a factor of 6.9 on average (all too low); 7 tracers' activation energies in compounds by 27% on average (5 too high); and 4 tracers' diffusion coefficients in compounds by a factor of 110 on average (all too low). Those are in Al, Co, Cu, Mo, MoSi2, Ni2Si, Ni3Al, NiAl, TiAl and W, and we found no firm value for Ru, Rh or Ir. Only the compounds' tracers were outside our limits. Compounds were taken as exactly stoichiometric, though a slight excess of one element can move their energies by more than these misses.", "our_tests": "In r²SCAN, in five or six crystals of high symmetry, cells of over twice the size moved 24 single defects' formation energies by 2% on average (0.13 eV at most), and 10 vacancies' barriers by 2% (0.08 eV). One of those cells' 9 searches for an interstitial missed its lowest form, by 0.2 eV. Denser k-points moved such energies by under 1% on average, and prefactors by up to threefold. A second search, on another potential, repeated 20 of 20 defects' barriers, and VASP's single points differed on 13 by under 1% on average (0.04 eV at most). A search can still miss a lower form or route. ", "about": "As this defect travels it carries 1 Al atom the other way. A migration barrier is the highest saddle of the lowest route found on which the defect advances without end, over the lowest form that has the same atoms, which needn't lie on that route. How much it carries depends on its number too, so the activation energy adds its formation energy, with atoms taken from or given to the bulk. That is an effective energy at 300 °C, with the chemical potentials that the bulk's single defects set at the exact composition. Rates are from classical harmonic transition-state theory, with the forms in equilibrium with each other, and are poor for barriers under about 0.15 eV. All methods use r²SCAN's vibrations of all the free atoms, in which any mode under 1.0 THz counts as that, but for a saddle's unstable one. Diffusion is that of a walk on the listed hops. A hop with no prefactor of its own takes that of r²SCAN's limiting one, and a form with no vibrations of its own takes the entropy of r²SCAN's lowest. The walk's count of parallel paths can be threefold off. The temperatures stand for a working chip, an accelerated test and the hottest step in making its wiring, at zero pressure. The current's force isn't calculated here. Lengths are in Å, volumes in Å³, charges in e and moments in μB. Bader charges are rough, and are left out where the program found their basins unstable.", "search": {"about": "The potential tried hops of near atoms of either element into an empty site, and of two in a chain where one alone fell back. The defect had to stay within about 5 Å across, with at most three further misplaced atoms or empty sites. It sought no saddle over 7 eV. r²SCAN screened the likely hops by single points, and refined the lowest routes by climbing-image elastic bands.", "on the potential": {"forms": 18, "elastic bands": 77}, "in r²SCAN": {"single points": 14, "relaxations": 4, "elastic bands": 5}}, "effective formation energy of its lowest form, eV": {"r²SCAN": 3.08, "PBEsol": 3.14, "RPBE": 2.91, "spread": "0.23 eV, or 8% of their mean size"}, "supercell": [[9.8923, 9.8923, 0.0], [9.8923, 0.0, 9.8923], [9.8923, -9.8923, 0.0]], "perfect crystal, in r²SCAN": {"Al": {"mean Bader charge": 1.18, "mean Bader volume": 8.3}, "Mo": {"mean Bader charge": -0.39, "mean Bader volume": 17.4}}, "forms, with energies over each method's lowest": [{"form": 1, "energy, eV": {"r²SCAN": 0.0, "PBEsol": 0.0, "RPBE": 0.0}, "in r²SCAN": {"parts": [{"part": "Al vacancy", "neighbours": {"Mo": "12 at 2.71"}, "neighbours in the perfect cell": {"Mo": "12 at 2.76"}, "neighbours' mean Bader charges": {"Mo": -0.28}}], "structure": {"elements, in order": "Al31Mo96", "positions": [[12.3619, -7.4227, 2.4693], [4.9461, -4.9463, 0.0004], [7.4187, -2.4741, 2.4739], [4.9041, -0.0003, 0.0004], [7.4186, 2.4736, 2.4736], [4.9463, 0.0001, 4.9464], [17.3147, -7.4233, 7.4226], [4.9461, 4.9461, 0.0004], [17.3154, -2.4697, 2.4697], [9.8922, -4.9889, -0.0001], [12.3662, -2.4735, 2.4739], [9.8922, -4.9461, 4.9459], [12.362, -2.4695, 7.4229], [9.8925, -0.0002, -0.0004], [12.366, 2.474, 2.4738], [9.8925, 0.0001, 4.9882], [12.3615, 2.4696, 7.4225], [9.8923, 4.9883, -0.0002], [12.3622, 7.4232, 2.4696], [9.8923, 4.9462, 4.946], [22.2584, -2.4736, 7.4187], [14.8385, -4.946, 4.9466], [17.311, -2.4741, 7.4186], [14.8809, 0.0, 0.0002], [17.3149, 2.4693, 2.4695], [14.8386, 0.0001, 4.9465], [17.3108, 2.4735, 7.4186], [14.8384, 4.9462, 4.9467], [17.315, 7.4224, 7.4231], [19.7848, 0.0001, 4.9031], [22.2583, 2.4739, 7.4186], [21.0081, 0.0003, 2.4201], [3.7023, 0.0002, 2.4794], [9.8922, -7.4718, 1.2236], [19.7847, 2.4792, 3.7021], [12.3713, -6.19, -0.0001], [2.4216, 1.2238, -0.0004], [16.075, 4.9432, 2.4734], [8.6565, -4.9478, 2.472], [4.9451, -2.4723, 1.2361], [14.836, 7.4193, 3.7099], [7.4127, -1.2354, 0.0001], [7.4241, -3.7123, 0.0002], [6.1805, -0.0003, 2.4685], [8.6573, -0.0003, 2.4795], [4.945, 2.472, 1.2358], [14.8358, -7.4192, 3.7096], [7.424, 3.7116, 0.0], [7.4127, 1.2347, -0.0001], [25.975, -0.0003, 7.4134], [8.6692, -0.0005, 7.4709], [14.841, -7.4192, 6.1829], [24.7318, 2.4721, 8.6569], [17.3115, -6.183, 4.9488], [7.4203, 1.2356, 4.9473], [16.0752, -4.9436, 2.4733], [8.6567, 4.9473, 2.472], [14.8398, -2.4721, 1.236], [14.8413, -2.473, 3.7098], [17.3635, -1.2238, 0.0003], [7.4131, 6.1898, 0.0002], [11.128, -4.9473, 2.4719], [13.6018, -4.9487, 2.4733], [9.8924, -2.48, 1.2349], [9.8923, -2.4683, 3.7117], [12.3722, -1.235, 0.0002], [12.3605, -3.7118, 0.0001], [21.0202, 4.9475, 7.42], [13.6018, -4.9433, 7.4195], [9.8923, -2.4792, 6.1899], [19.7846, 7.4713, 8.6685], [12.3646, -1.2354, 4.9475], [12.3653, -3.7093, 4.9488], [11.1274, 0.0001, 2.4795], [13.6041, 0.0003, 2.4686], [9.8924, 2.4796, 1.235], [9.8923, 2.4682, 3.7117], [12.3605, 3.712, 0.0001], [12.3721, 1.2351, -0.0001], [11.1163, -0.0001, 7.471], [13.5949, 0.0001, 7.4135], [9.8921, 2.4791, 6.19], [19.7842, -7.4716, 8.6685], [12.3653, 3.7097, 4.9488], [12.3645, 1.2359, 4.9475], [11.128, 4.9477, 2.472], [13.6018, 4.949, 2.4734], [9.8926, 7.4708, 1.2232], [19.7848, -2.479, 3.7018], [2.4211, -1.2232, -0.0002], [12.3715, 6.1903, 0.0001], [21.0202, -4.9474, 7.42], [13.6017, 4.9435, 7.4196], [19.7848, -2.4681, 6.1801], [19.7846, -2.4801, 8.6571], [22.2569, -1.2355, 4.945], [12.3653, 6.183, 4.9435], [16.0751, -4.9491, 7.4196], [18.5488, -4.9477, 7.42], [14.8359, -2.473, 6.1831], [14.8373, -2.4723, 8.657], [17.3126, -1.2358, 4.945], [17.3116, -3.7096, 4.9435], [16.0822, -0.0002, 2.4796], [18.5608, -0.0001, 2.4207], [14.8396, 2.472, 1.2359], [14.8411, 2.4732, 3.7098], [7.413, -6.1906, -0.0002], [17.3638, 1.223, 0.0], [16.073, -0.0003, 7.4242], [18.5498, -0.0002, 7.4121], [14.8357, 2.473, 6.183], [14.8371, 2.472, 8.6569], [17.3115, 3.7094, 4.9435], [17.3127, 1.2357, 4.9449], [16.075, 4.9486, 7.4197], [18.5488, 4.9472, 7.42], [14.8411, 7.4194, 6.1832], [24.732, -2.4722, 8.657], [7.4202, -1.2357, 4.9477], [17.3115, 6.1827, 4.949], [21.0198, 0.0002, 7.4121], [23.4966, 0.0001, 7.4243], [19.7846, 2.4683, 6.1804], [19.7847, 2.4796, 8.6571], [12.3654, -6.1827, 4.9433], [22.2568, 1.2358, 4.9448]]}}}, {"form": 2, "energy, eV": {"r²SCAN": 1.24, "PBEsol": 1.2, "RPBE": 1.04}, "in r²SCAN": {"parts": ["Mo vacancy", "Mo on Al's site"], "the parts' distances from each other, from an antisite's lattice site": [2.76]}}, {"form": 3, "energy, eV": {"r²SCAN": 2.26, "PBEsol": 2.22, "RPBE": 2.04}, "in r²SCAN": {"parts": ["Al vacancy", "Al on Mo's site", "Mo on Al's site"], "the parts' distances from each other, from an antisite's lattice site": [2.76, 4.28, 2.76]}}, {"form": 4, "energy, eV": {"r²SCAN": 3.05, "PBEsol": 3.03, "RPBE": 2.73}, "in r²SCAN": {"parts": ["Mo vacancy", "Al on Mo's site", "Mo on Al's site", "Mo on Al's site"], "the parts' distances from each other, from an antisite's lattice site": [3.03, 2.76, 2.76, 2.76, 2.76, 4.28]}}], "hops, with energies likewise": [{"hop": 1, "from form": 1, "to form": 2, "moves": ["Mo goes 2.58 Å along about ⟨2-10⟩, from Mo's site to Al's site"], "saddle, eV": {"r²SCAN": 2.72, "PBEsol": 2.63, "RPBE": 2.44}}, {"hop": 2, "from form": 3, "to form": 2, "moves": ["Al goes 2.62 Å along about ⟨120⟩, from Mo's site to Al's site"], "saddle, eV": {"r²SCAN": 2.79, "PBEsol": 2.64, "RPBE": 2.43}}, {"hop": 3, "from form": 3, "to form": 4, "moves": ["Mo goes 2.58 Å along about ⟨201⟩, from Mo's site to Al's site"], "saddle, eV": {"r²SCAN": 4.1, "PBEsol": 4.02, "RPBE": 3.71}, "r²SCAN Vineyard prefactor from form 1, THz": 870.0}, {"hop": 4, "from form": 4, "to form": 3, "moves": ["Mo goes 2.53 Å along about ⟨021⟩, from Al's site to Mo's site"], "saddle, eV": {"r²SCAN": 4.13, "PBEsol": 4.08, "RPBE": 3.75}, "r²SCAN Vineyard prefactor from form 1, THz": 1000.0}], "directions": {"in any direction": {"the hops in one period of r²SCAN's route, each in some orientation and sense": [4, 2, 1, 1, 2, 3, 4, 2, 2, 3], "limiting hop": {"r²SCAN": 4, "PBEsol": 4, "RPBE": 4}, "migration barrier, eV": {"r²SCAN": 4.13, "PBEsol": 4.08, "RPBE": 3.75, "spread": "0.38 eV, or 9% of their mean size"}, "activation energy, with its formation, eV": {"r²SCAN": 7.22, "PBEsol": 7.22, "RPBE": 6.67, "spread": "0.56 eV, or 8% of their mean size"}, "r²SCAN migration volume": 5.9, "rates": {"r²SCAN unstable mode, i THz": 2.9, "r²SCAN Vineyard prefactor from form 1, in the fixed cell, THz": 1000.0, "prefactor with thermal expansion, as used, THz": 7700.0, "log10 of the passages over one such saddle each way, per second, over the number of defects in the lowest form": {"100 °C": {"r²SCAN": -39.9, "PBEsol": -39.2, "RPBE": -34.8, "spread": 5.1}, "300 °C": {"r²SCAN": -20.4, "PBEsol": -20.0, "RPBE": -17.1, "spread": 3.3}, "400 °C": {"r²SCAN": -15.0, "PBEsol": -14.7, "RPBE": -12.2, "spread": 2.8}}}, "log10 of the defect's own diffusion coefficient at 300 °C, in cm²/s": {"r²SCAN": -34.5, "PBEsol": -34.0, "RPBE": -31.2}, "limiting saddle, in r²SCAN": {"moving atoms": [{"element": "Mo", "off the straight line": 0.15, "neighbours": {"Mo": "1 at 2.44, 1 at 2.53, 1 at 2.61, 1 at 2.76, 1 at 2.95, 1 at 3.12", "Al": "1 at 2.69, 1 at 3.07"}, "Bader charge": -0.02, "Bader volume": 18.4}], "structure": {"elements, in order": "Al31Mo96", "positions": [[11.1554, -10.0678, 2.6167], [4.9548, -4.9556, -0.0023], [7.4207, -2.4773, 2.4734], [4.9446, -0.0176, -0.0032], [7.4343, 2.4781, 2.4711], [4.9662, -0.0067, 4.9423], [17.3079, -7.4088, 7.3945], [4.9501, 4.9476, -0.0034], [17.2951, -2.4964, 2.4753], [9.8924, -4.9721, 0.0274], [12.3656, -2.4658, 2.477], [9.897, -4.9698, 4.9336], [12.3585, -2.4609, 7.4334], [9.8889, 0.0049, -0.0005], [12.3651, 2.4807, 2.4725], [9.8955, 0.0032, 4.9977], [12.372, 2.4807, 7.3985], [9.8978, 4.994, -0.0096], [12.3874, 7.4043, 2.4801], [9.8986, 4.9517, 4.9467], [22.2598, -2.4684, 7.4231], [14.844, -4.9411, 4.9472], [17.3078, -2.4667, 7.4274], [14.821, -0.0224, -0.0104], [17.336, 2.4511, 2.4089], [14.8328, -0.0004, 4.9505], [17.3184, 2.4802, 7.4064], [14.8477, 4.939, 4.941], [17.3147, 7.4274, 7.4231], [19.7856, 0.0033, 4.983], [22.2494, 2.4769, 7.4119], [19.6864, 1.2843, 0.8175], [3.7598, 0.0082, 2.4703], [12.2337, -7.4759, 2.4069], [19.7957, 2.3971, 3.5489], [12.3751, -6.1847, -0.027], [2.5283, 1.2324, -0.0269], [16.0783, 4.9238, 2.4676], [8.6565, -4.9438, 2.4929], [4.9547, -2.4882, 1.2326], [14.8484, 7.4063, 3.711], [7.4201, -1.2341, 0.0065], [7.4316, -3.7121, 0.0013], [6.1967, 0.009, 2.4691], [8.6717, -0.0003, 2.4836], [4.9516, 2.4849, 1.2456], [14.8462, -7.4101, 3.7016], [7.4305, 3.7202, -0.008], [7.418, 1.2435, -0.0028], [25.9687, -0.0015, 7.4087], [8.6651, 0.0101, 7.487], [14.8263, -7.42, 6.1734], [24.7198, 2.4732, 8.6472], [17.3207, -6.1728, 4.9438], [7.4288, 1.2391, 4.9463], [16.0748, -4.9519, 2.4709], [8.6692, 4.9552, 2.4647], [14.8372, -2.4726, 1.2323], [14.8344, -2.4681, 3.7142], [17.3748, -1.2213, 0.0089], [7.4203, 6.1957, 0.0006], [11.1369, -4.941, 2.4757], [13.6097, -4.9503, 2.4725], [9.8939, -2.4757, 1.2423], [9.8904, -2.4725, 3.7174], [12.3601, -1.2336, 0.0012], [12.3593, -3.7098, 0.008], [21.0208, 4.9537, 7.4092], [13.6023, -4.9378, 7.4156], [9.8955, -2.4772, 6.1917], [19.7766, 7.4889, 8.6686], [12.3575, -1.2349, 4.9537], [12.3625, -3.7135, 4.9418], [11.1209, 0.0026, 2.4793], [13.5784, -0.0016, 2.4759], [9.8968, 2.4885, 1.2216], [9.8954, 2.4771, 3.6955], [12.3581, 3.7167, -0.0089], [12.3572, 1.241, -0.0061], [11.1085, 0.0096, 7.4986], [13.5964, -0.0048, 7.4159], [9.8989, 2.4922, 6.1708], [19.7922, -7.3665, 8.612], [12.3653, 3.714, 4.9421], [12.361, 1.2355, 4.9531], [11.1301, 4.9586, 2.463], [13.6095, 4.95, 2.4685], [9.8857, 7.4936, 1.2208], [19.7735, -2.4734, 3.7209], [2.4214, -1.2288, 0.0365], [12.3789, 6.1857, 0.0053], [21.0247, -4.9265, 7.4197], [13.6077, 4.9552, 7.41], [19.7842, -2.4666, 6.1991], [19.7861, -2.4799, 8.6636], [22.2761, -1.246, 4.9453], [12.3754, 6.1728, 4.9444], [16.0746, -4.9413, 7.421], [18.5499, -4.9272, 7.4227], [14.831, -2.4753, 6.1864], [14.8384, -2.476, 8.6591], [17.3049, -1.2426, 4.9612], [17.3099, -3.7095, 4.9509], [16.0296, -0.0105, 2.4682], [18.4702, -0.0629, 2.5809], [14.8296, 2.4678, 1.2319], [14.8486, 2.4637, 3.7014], [7.424, -6.1977, -0.0257], [17.2252, 1.2275, -0.0586], [16.0673, 0.0053, 7.4308], [18.5446, 0.0075, 7.4162], [14.836, 2.4733, 6.1771], [14.8398, 2.4745, 8.6526], [17.3107, 3.6993, 4.9204], [17.3118, 1.2338, 4.9396], [16.0791, 4.9489, 7.4159], [18.5538, 4.9505, 7.4075], [14.8472, 7.4142, 6.1796], [24.7346, -2.4793, 8.6523], [7.4318, -1.2385, 4.9434], [17.3245, 6.1775, 4.9474], [21.0225, 0.0038, 7.4191], [23.497, -0.0006, 7.4118], [19.7951, 2.4718, 6.1373], [19.7862, 2.484, 8.6421], [12.3796, -6.1863, 4.9293], [22.2813, 1.2455, 4.9225]]}}}}, "for reference, copper's vacancy, calculated alike": {"migration barrier, eV": {"r²SCAN": 0.81, "PBEsol": 0.82, "RPBE": 0.69}, "activation energy, with its formation, eV": {"r²SCAN": 1.96, "PBEsol": 2.07, "RPBE": 1.68}}, "run_times": ["r²SCAN relaxation of the crystal, and its stresses in each functional, in our DFT code (8 atoms): 27 s on 16 vCPUs (AMD EPYC).", "r²SCAN relaxation in our DFT code, 3 runs (127 to 128 atoms): 14 to 138 s each on 16 vCPUs (AMD EPYC).", "r²SCAN single point, with a search for lower electronic states, in our DFT code (128 atoms): 438 s on 16 vCPUs (AMD EPYC).", "PBEsol single point, with a search for lower electronic states, in our DFT code, 9 runs (127 to 128 atoms): 15 to 21 s each on one H200.", "RPBE single point, with a search for lower electronic states, in our DFT code, 9 runs (127 to 128 atoms): 16 to 26 s each on one H200.", "r²SCAN vibrations in our DFT code, 5 runs (127 to 128 atoms): 17 to 1,336 s each on one H200.", "search for forms and paths on a learned potential (127 atoms): 1,063 s on 16 vCPUs (AMD EPYC).", "r²SCAN single points on proposed structures in our DFT code, 3 runs (127 atoms): 145 to 567 s each on 16 vCPUs (AMD EPYC).", "r²SCAN relaxation in our DFT code, 2 runs (127 atoms): 11 to 14 s each on one H200.", "r²SCAN climbing-image elastic band in our DFT code, 5 runs (127 atoms): 33 to 47 s each on one H200.", "r²SCAN single point, with a search for lower electronic states, in our DFT code, 8 runs (127 atoms): 24 to 36 s each on one H200."]}